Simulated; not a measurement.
{"formula": "Y5PdSb2", "space_group": "Pnma", "property": "magnetic ground state among collinear orders", "method": {"name": "r²SCAN+rVV10", "program": "dft", "known_error": "On metals with no moment on V to Ni or in an f shell in our tests, it told rightly whether a magnet has a net moment or is an antiferromagnet in 4 of 7, gave moments to 7 of 18 that have no magnetic order, and made weak magnets' moments several times too large. Its competing phases and elements may have used any of our builds. Put on one zero, their energies agreed within 0.13 meV per atom in nine of ten, but about one magnetic run in fifty ended in another state."}, "notes": ["The moments are spins alone, and a site's is that within a sphere whose radius is about 0.4 of its atom's shortest bond.", "A label such as Y1 counts that element's sites, in the structure's order.", "The values with spin–orbit coupling rest on a further run, with no atom moved and the spins started along c. All the others leave it out.", "The polarisation is averaged over about 0.1 eV."], "caution": "Some of these results are doubtful; see the notes after them.", "structure": {"cell": {"a": 12.232, "b": 8.841, "c": 8.01}, "sites": [["Y", "4c", 0.0002, 0.25, 0.0402], ["Y", "4c", 0.2128, 0.25, 0.3322], ["Y", "4c", 0.3039, 0.25, 0.8589], ["Y", "8d", 0.0707, 0.0432, 0.6822], ["Pd", "4c", 0.486, 0.25, 0.0804], ["Sb", "8d", 0.1738, 0.5062, 0.061]], "relaxed_in": "r²SCAN+rVV10", "starting_structure": "a guess, made by putting other elements into another crystal's structure, and relaxing or resizing it with learned potentials"}, "values": {"magnetic_order": "ferromagnetic", "kind_of_order_is_decided_in_this_method": false, "net_moment_μB_per_formula_unit": 1.21, "magnetisation_T": 0.065, "site_moments_μB": {"Y1": 0.11, "Y2": 0.04, "Y3": 0.08, "Y4": 0.08, "Pd": 0.04}, "spin_polarisation_at_fermi_level_percent": 18, "with_spin_orbit": {"net_spin_moment_μB_per_formula_unit": 1.25}, "without_it_on_the_same_k_points": {"net_spin_moment_μB_per_formula_unit": 1.25}, "list_of_orders": [{"order": "parallel spins", "energy_meV_per_magnetic_atom": 0}, {"order": "no moments", "energy_meV_per_magnetic_atom": 12.0}]}, "ground_state": {"method": "r²SCAN+rVV10", "program": "dft", "energy_above_hull_meV_per_atom": 0}, "notes_on_the_results": {"notes": ["By their coarse meshes of k-points, the list's energies can be several meV off.", "The magnetic order is undecided, since a rougher run with opposed spins, which are slight within the atomic spheres, ended near or below parallel spins and wasn't followed up. The values are for the lowest of the other states. DFT often gives a metal weak moments that the real one lacks, so this one's may not be real.", "No state is clearly lower than this one, of those found from six collinear starts. The list's distances and energies, per magnetic atom, are from rougher runs with fewer k-points, on the structure relaxed from parallel spins. With the two compared states relaxed and with the full k-points, the best other state lies 9.3 meV per magnetic atom higher. One rougher run, whose opposed spins are slight within the atomic spheres, ended 1.4 meV per magnetic atom above parallel spins, and isn't counted among the other states. So parallel spins may lead by less or not at all. The atoms that count as magnetic here are 4/5 of the Y."]}}